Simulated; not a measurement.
{"material": "P6₃/mmc Tm(0001) on Cmc2₁ HfGeTe₄(010)", "family": "metals on semiconductors and insulators", "design": {"substrate": "HfGeTe4", "film": "Tm", "fit": 1}, "method": "One abrupt interface between two stoichiometric slabs in vacuum, at 0 K, with the film strained to the substrate. Indices are on the axes of each space group's standard setting. Each crystal was relaxed beforehand in r²SCAN+rVV10 in VASP. The learned potential PET-MAD ranked its faces and endings, and with D3 chose the arrangement, and but for magnetic metals and some other magnets set the film's thinning and inner displacements and each slab's far face, which DFT holds as they are. r²SCAN+rVV10 in our DFT code (PAW, 480 eV, dipole correction) relaxed up to 6 Å on each side of the interface, and the same atoms of each slab alone, for up to three pairs of endings. The values are those of the pair with the highest work of separation less the cost of its two cuts, which is the potential's less what the bare slabs gain in DFT. Band edges are those of the unstrained bulk crystals in HSE06, plus any spin–orbit shift from r²SCAN in VASP, lined up by the atoms' potentials in each slab's middle, and followed to the interface along any field there.", "check_against_measurements": {"summary": "The barriers were compared with published measurements on 249 pairs, whatever face was measured and with a pair's two barriers related by its measured gap, and were 0.45 eV off for electrons and 0.53 for holes (root mean square), with the largest misses on wide gaps. Their differences between two substrates under one metal beat predicting none, though for electrons only narrowly without the gaps of over 5 eV, but those between two metals on one substrate didn't: they were 0.44 eV off against 0.38, though 70% of those measured at 0.2 eV or more had the right sign. The works were compared with those of 62 pairs, mostly from liquid drops on ceramics or glass and then raised by 28% (the median by which the solid metals' calculated surface energies exceed their liquids' measured surface tensions), and were 0.76 J/m² too high on average, most of all on nitrides, SiC and diamond, and their differences were worse than predicting none (1.04 against 0.54 J/m²). The dipole is unchecked. Where two metals' barriers were calculated to differ by 0.65 eV or more, the measured difference was typically a third of that, so a ranking of metals is the calculation's, and may not hold in real contacts. The 25 electron barriers that were calculated at 0.6 eV or less, with 1.5 eV or more for holes, were 0.5 eV too low on average. About a fifth of the library was added after this comparison: most of its magnets, ordered alloys and semimetals, every crystal of over 24 atoms, and those with Pr, Nd or a noble gas. Eleven electron barriers with those metals, seven of them Cr's, were then 0.77 eV off, or 0.43 without Cr on BN, which was 2.2 eV too low. Three more were stopped unfinished.", "properties": {"electron barrier": {"bar": "missed, with an error in a change of substrate of 0.63 eV, against a bar of 0.40 and 1.31 for predicting no change", "least_change_taken_as_resolved": "0.65 eV"}, "hole barrier": {"bar": "missed, with an error in a change of substrate of 0.80 eV, against a bar of 0.40 and 1.71 for predicting no change", "least_change_taken_as_resolved": "0.8 eV"}}, "failed": {"a barrier's change between two metals on one substrate": "an error of 0.44 eV, against a bar of 0.40 and 0.38 for predicting no change", "work of separation": "an error in a change of 1.04 J/m², against a bar of 0.45 and 0.54 for predicting no change"}}, "known_limit": "Against measurements of liquid metals on crystals with a gap, this method's works of separation did worse than predicting no change. They are those of ideal, clean faces, and can be many times the measured ones, above all on diamond, SiC and nitrides. Where our DFT code holds a lanthanide's 4f shell in the core, it uses pslibrary's PAW files with an added f projector. That projector was set by agreement with VASP, so a repeat in VASP isn't wholly independent. Our DFT code often warns that a k-mesh, which is shifted off Γ, lacks the crystal's symmetry. For 107 bulk crystals with that warning, the HSE06 gaps were within 0.1 eV of VASP's. Its effect on the slabs is untested.", "warnings": ["Spin–orbit coupling may close or invert HfGeTe₄'s gap, which these edges don't allow for, so they may be out by a few tenths of an eV.", "The 4f electrons of Tm are held in the core, as for a trivalent atom, by pslibrary's PAW files with an added f projector that was set by agreement with VASP.", "Nothing tests how far the two crystals would react in time, or whether this interface could be grown. Other faces, endings or oxygen contents can give very different values."], "caution": "Some of these results are doubtful; see the notes after them.", "substrate": {"formula": "HfGeTe4", "space_group": "Cmc2_1", "lattice_lengths_A": [3.98, 16.195, 11.036], "face": "(010)", "cells_in_the_ending": 1, "outer_planes_before_relaxing": "Te, Te at 1.3 Å, Te at 1.6 Å, Hf at 2.2 Å", "on_the_relaxed_bare_face": "each element's outermost atom lies at a depth of 0.0 Å for Te, 2.1 Å for Hf and 3.3 Å for Ge", "hse06_gap_eV": 0.65, "r2scan_rvv10_gap_without_spin_orbit_coupling_eV": 0.48, "spin_orbit_coupling_included": true, "bare_ionisation_energy_eV": 4.66, "bare_electron_affinity_eV": 4.01}, "film": {"formula": "Tm", "space_group": "P6_3/mmc", "lattice_lengths_A": [3.548, 3.548, 5.491], "face": "(0001)", "cells_in_the_ending": 1, "outer_planes_before_relaxing": "Tm, Tm at 2.7 Å", "note": "The lattice lengths are the unstrained crystal's, and the bare levels the strained film's.", "bare_work_function_eV": 3.4}, "fit": "12 cells of Tm(0001) on 3 of HfGeTe₄(010), with [1-210] along [001], in 131.8 Å² and 168 atoms; the film is strained by +3.7% and −2.8% in the plane and −0.2% along its normal", "values": {"electron_barrier_eV": 0.18, "hole_barrier_eV": 0.47, "work_of_separation_J_per_m2": 1.93, "shortest_distance_across_A": 2.76, "interface_dipole_eV": -0.79}, "standard_errors": {"electron_barrier_eV": 0.2, "hole_barrier_eV": 0.2, "interface_dipole_eV": 0.2}, "definitions": {"electron_barrier_eV": "The substrate's conduction edge less the Fermi level.", "hole_barrier_eV": "The Fermi level less the substrate's valence edge.", "work_of_separation_J_per_m2": "The energy to part the interface into two relaxed slabs, with the film still strained.", "shortest_distance_across_A": "The shortest distance between an atom of the substrate and one of the film.", "interface_dipole_eV": "How far joining raises the film's levels against the substrate's, from where a common vacuum level puts them.", "standard_errors": "Rough allowances for tied endings, a field in a slab, charge in r²SCAN's bands or a semimetal's gap on the k-mesh. They aren't statistical, and leave out the method's own error."}, "search": ["the learned potential PET-MAD, with D3's dispersion, relaxed 32 placings, and has a work of separation of 1.91 J/m² for this one", "HfGeTe₄ ends, before relaxing and in one cell of its face, in Te, Te at 1.3 Å, Te at 1.6 Å, Hf at 2.2 Å", "Tm ends, before relaxing and in one cell of its face, in Tm, Tm at 2.7 Å", "the potential has no spin, and was given Y in place of Tm"], "other_endings": [], "bonding": "shortest distance across 2.76 Å (Tm–Te, the film's atom first); contacts within 1.17 times their covalent radii and 0.7 Å of both atoms' shortest: Tm–Te 20.5 per nm² at 2.76–3.46 Å, Tm–Hf 0.8 per nm² at 3.66 Å", "structure": {"cell_A": [[0.0, 11.036, 0.0], [-11.941, 0.0, 0.0], [0.0, 0.0, 50.4]], "symbols": "Te Te Te Hf Te Ge Ge Te Hf Te Te Te Te Te Te Hf Te Ge Ge Te Hf Te Te Te Te Te Te Hf Te Ge Ge Te Hf Te Te Te Te Te Te Hf Te Ge Ge Te Hf Te Te Te Te Te Te Hf Te Ge Ge Te Hf Te Te Te Te Te Te Hf Te Ge Ge Te Hf Te Te Te Te Te Te Hf Te Ge Ge Te Hf Te Te Te Te Te Te Hf Te Ge Ge Te Hf Te Te Te Te Te Te Hf Te Ge Ge Te Hf Te Te Te Tm Tm Tm Tm Tm Tm Tm Tm Tm Tm Tm Tm Tm Tm Tm Tm Tm Tm Tm Tm Tm Tm Tm Tm Tm Tm Tm Tm Tm Tm Tm Tm Tm Tm Tm Tm Tm Tm Tm Tm Tm Tm Tm Tm Tm Tm Tm Tm Tm Tm Tm Tm Tm Tm Tm Tm Tm Tm Tm Tm", "substrate_atoms": 108, "positions_from_the_learned_potential_A": [[-3.98, 10.69, 6.85], [-3.98, 2.1, 8.09], [-5.98, 8.02, 8.44], [-5.97, 0.03, 8.97], [-5.97, 4.68, 10.1], [-3.98, 7.64, 10.2], [-5.97, 2.11, 10.88], [-3.98, 10.21, 10.98], [-7.96, 5.53, 12.1], [-7.96, 2.52, 12.63], [-5.97, 7.59, 12.93], [-5.97, 5.19, 14.27], [-5.97, 10.71, 14.88], [-5.97, 2.07, 16.22], [-3.98, 8.04, 16.53], [-3.98, 0.01, 17.05], [-7.96, 4.68, 18.2], [-5.97, 7.61, 18.27], [-3.98, 2.09, 18.98], [-5.97, 10.2, 19.05], [-5.97, 5.53, 20.2], [-5.97, 2.52, 20.72], [-7.96, 7.59, 21.03], [-3.98, 5.19, 22.36], [-3.98, 10.71, 22.98], [-3.98, 2.07, 24.32], [-5.97, 8.04, 24.62], [-5.91, 11.01, 25.1], [-6.09, 4.72, 26.24], [-3.96, 7.64, 26.42], [-6.67, 2.11, 26.82], [-4.0, 10.23, 27.13], [-7.96, 5.82, 28.24], [-8.06, 1.1, 30.15], [-5.86, 7.7, 29.41], [-6.26, 4.35, 30.06], [-11.94, 10.69, 6.85], [-11.94, 2.1, 8.09], [-2.0, 8.02, 8.44], [-1.99, 0.03, 8.97], [-1.99, 4.68, 10.1], [-0.0, 7.64, 10.2], [-1.99, 2.11, 10.88], [-0.0, 10.21, 10.98], [-3.98, 5.53, 12.1], [-3.98, 2.52, 12.63], [-1.99, 7.59, 12.93], [-1.99, 5.19, 14.27], [-1.99, 10.71, 14.88], [-1.99, 2.07, 16.22], [-0.0, 8.04, 16.53], [-0.0, 0.01, 17.05], [-3.98, 4.68, 18.2], [-1.99, 7.61, 18.27], [-0.0, 2.09, 18.98], [-1.99, 10.2, 19.05], [-1.99, 5.53, 20.2], [-1.99, 2.52, 20.72], [-3.98, 7.59, 21.03], [-0.0, 5.19, 22.36], [-0.0, 10.71, 22.98], [-0.0, 2.07, 24.32], [-1.99, 8.04, 24.62], [-1.99, 11.03, 25.13], [-1.99, 4.65, 26.41], [-0.02, 7.65, 26.42], [-1.99, 2.0, 27.03], [-0.0, 10.24, 27.14], [-4.21, 5.41, 28.25], [-3.9, 2.5, 28.85], [-2.11, 9.81, 30.27], [-2.01, 6.13, 30.07], [-7.96, 10.69, 6.85], [-7.96, 2.1, 8.09], [-9.96, 8.02, 8.44], [-9.95, 0.03, 8.97], [-9.95, 4.68, 10.1], [-7.96, 7.64, 10.2], [-9.95, 2.11, 10.88], [-7.96, 10.21, 10.98], [-11.94, 5.53, 12.1], [-11.94, 2.52, 12.63], [-9.95, 7.59, 12.93], [-9.95, 5.19, 14.27], [-9.95, 10.71, 14.88], [-9.95, 2.07, 16.22], [-7.96, 8.04, 16.53], [-7.96, 0.01, 17.05], [-11.94, 4.68, 18.2], [-9.95, 7.61, 18.27], [-7.96, 2.09, 18.98], [-9.95, 10.2, 19.05], [-9.95, 5.53, 20.2], [-9.95, 2.52, 20.72], [-11.94, 7.59, 21.03], [-7.96, 5.19, 22.36], [-7.96, 10.71, 22.98], [-7.96, 2.07, 24.32], [-9.95, 8.04, 24.62], [-10.01, 11.0, 25.11], [-9.84, 4.7, 26.26], [-7.95, 7.72, 26.32], [-9.23, 2.1, 26.85], [-7.95, 10.25, 27.09], [-11.72, 5.44, 28.26], [-0.14, 2.54, 28.92], [-10.04, 7.77, 29.23], [-9.67, 4.47, 30.12], [-5.22, 9.27, 43.55], [-7.3, 9.28, 40.78], [-5.22, 9.28, 37.89], [-7.25, 9.07, 35.12], [-4.93, 9.23, 31.92], [-11.19, 9.27, 43.55], [-1.33, 9.28, 40.78], [-11.19, 9.28, 37.89], [-1.25, 9.32, 35.29], [-11.16, 9.27, 31.66], [-2.24, 7.43, 43.55], [-4.32, 7.44, 40.78], [-2.24, 7.44, 37.89], [-4.27, 7.51, 35.02], [-2.01, 7.81, 32.61], [-5.22, 5.59, 43.55], [-7.3, 5.6, 40.78], [-5.22, 5.6, 37.89], [-7.21, 5.57, 34.95], [-4.68, 5.81, 32.05], [-8.21, 7.43, 43.55], [-10.29, 7.44, 40.78], [-8.21, 7.44, 37.89], [-10.27, 7.49, 34.71], [-8.09, 6.99, 31.65], [-11.19, 5.59, 43.55], [-1.33, 5.6, 40.78], [-11.19, 5.6, 37.89], [-1.41, 5.6, 35.07], [-11.45, 5.63, 32.14], [-2.24, 3.75, 43.55], [-4.32, 3.76, 40.78], [-2.24, 3.76, 37.89], [-4.29, 3.58, 34.64], [-2.08, 3.39, 31.39], [-5.22, 1.91, 43.55], [-7.3, 1.92, 40.78], [-5.22, 1.93, 37.89], [-7.26, 1.82, 35.18], [-5.25, 1.73, 31.57], [-8.21, 3.75, 43.55], [-10.29, 3.76, 40.78], [-8.21, 3.76, 37.89], [-10.23, 3.78, 34.95], [-7.93, 3.51, 32.45], [-11.19, 1.91, 43.55], [-1.33, 1.92, 40.78], [-11.19, 1.93, 37.89], [-1.23, 2.15, 35.05], [-10.79, 1.88, 31.67], [-2.24, 0.07, 43.55], [-4.32, 0.08, 40.78], [-2.24, 0.09, 37.89], [-4.4, 0.04, 34.95], [-2.03, 0.25, 32.71], [-8.21, 0.07, 43.55], [-10.29, 0.08, 40.78], [-8.21, 0.09, 37.89], [-10.4, 0.13, 34.86], [-8.07, 10.72, 32.62]], "relaxed_positions_A": [[-3.98, 10.69, 6.85], [-3.98, 2.1, 8.09], [-5.98, 8.02, 8.44], [-5.97, 0.03, 8.97], [-5.97, 4.68, 10.1], [-3.98, 7.64, 10.2], [-5.97, 2.11, 10.88], [-3.98, 10.21, 10.98], [-7.96, 5.53, 12.1], [-7.96, 2.52, 12.63], [-5.97, 7.59, 12.93], [-5.97, 5.19, 14.27], [-5.97, 10.71, 14.88], [-5.97, 2.07, 16.22], [-3.98, 8.04, 16.53], [-3.98, 0.01, 17.05], [-7.96, 4.68, 18.2], [-5.97, 7.61, 18.27], [-3.98, 2.09, 18.98], [-5.97, 10.2, 19.05], [-5.97, 5.53, 20.2], [-5.97, 2.52, 20.72], [-7.96, 7.59, 21.03], [-3.98, 5.19, 22.36], [-3.98, 10.71, 22.98], [-3.98, 2.07, 24.32], [-5.97, 8.04, 24.62], [-5.94, 11.03, 25.11], [-6.09, 4.78, 26.3], [-3.97, 7.62, 26.43], [-6.68, 2.22, 26.8], [-4.0, 10.23, 27.12], [-7.98, 5.79, 28.31], [-8.05, 1.13, 30.15], [-5.85, 7.69, 29.44], [-6.29, 4.36, 30.12], [-11.94, 10.69, 6.85], [-11.94, 2.1, 8.09], [-2.0, 8.02, 8.44], [-1.99, 0.03, 8.97], [-1.99, 4.68, 10.1], [-0.0, 7.64, 10.2], [-1.99, 2.11, 10.88], [-0.0, 10.21, 10.98], [-3.98, 5.53, 12.1], [-3.98, 2.52, 12.63], [-1.99, 7.59, 12.93], [-1.99, 5.19, 14.27], [-1.99, 10.71, 14.88], [-1.99, 2.07, 16.22], [0.0, 8.04, 16.53], [0.0, 0.01, 17.05], [-3.98, 4.68, 18.2], [-1.99, 7.61, 18.27], [0.0, 2.09, 18.98], [-1.99, 10.2, 19.05], [-1.99, 5.53, 20.2], [-1.99, 2.52, 20.72], [-3.98, 7.59, 21.03], [0.0, 5.19, 22.36], [0.0, 10.71, 22.98], [0.0, 2.07, 24.32], [-1.99, 8.04, 24.62], [-1.99, 11.03, 25.14], [-2.01, 4.63, 26.49], [-0.01, 7.63, 26.44], [-2.02, 1.98, 27.14], [0.04, 10.25, 27.1], [-4.21, 5.38, 28.34], [-3.89, 2.5, 29.02], [-1.88, 9.71, 30.15], [-2.02, 6.16, 30.08], [-7.96, 10.69, 6.85], [-7.96, 2.1, 8.09], [-9.96, 8.02, 8.44], [-9.95, 0.03, 8.97], [-9.95, 4.68, 10.1], [-7.96, 7.64, 10.2], [-9.95, 2.11, 10.88], [-7.96, 10.21, 10.98], [-11.94, 5.53, 12.1], [-11.94, 2.52, 12.63], [-9.95, 7.59, 12.93], [-9.95, 5.19, 14.27], [-9.95, 10.71, 14.88], [-9.95, 2.07, 16.22], [-7.96, 8.04, 16.53], [-7.96, 0.01, 17.05], [-11.94, 4.68, 18.2], [-9.95, 7.61, 18.27], [-7.96, 2.09, 18.98], [-9.95, 10.2, 19.05], [-9.95, 5.53, 20.2], [-9.95, 2.52, 20.72], [-11.94, 7.59, 21.03], [-7.96, 5.19, 22.36], [-7.96, 10.71, 22.98], [-7.96, 2.07, 24.32], [-9.95, 8.04, 24.62], [-9.97, 11.04, 25.11], [-9.86, 4.76, 26.3], [-7.96, 7.74, 26.35], [-9.21, 2.23, 26.87], [-7.95, 10.27, 27.11], [-11.75, 5.38, 28.35], [-0.21, 2.52, 29.06], [-10.11, 7.7, 29.42], [-9.68, 4.33, 30.09], [-5.19, 9.28, 43.22], [-7.27, 9.29, 40.45], [-5.2, 9.3, 37.56], [-7.25, 9.07, 34.89], [-4.92, 9.28, 31.88], [-11.16, 9.28, 43.22], [-1.3, 9.29, 40.45], [-11.17, 9.3, 37.56], [-1.26, 9.39, 35.05], [-11.05, 9.32, 31.87], [-2.21, 7.44, 43.22], [-4.29, 7.45, 40.45], [-2.21, 7.46, 37.56], [-4.27, 7.57, 34.84], [-2.0, 7.86, 32.49], [-5.19, 5.6, 43.22], [-7.27, 5.61, 40.45], [-5.2, 5.62, 37.56], [-7.19, 5.61, 34.84], [-4.72, 5.83, 32.07], [-8.18, 7.44, 43.22], [-10.26, 7.45, 40.45], [-8.18, 7.46, 37.56], [-10.26, 7.48, 34.65], [-8.04, 7.12, 31.73], [-11.16, 5.6, 43.22], [-1.3, 5.61, 40.45], [-11.17, 5.62, 37.56], [-1.39, 5.59, 34.82], [-11.29, 5.75, 32.02], [-2.21, 3.77, 43.22], [-4.29, 3.77, 40.45], [-2.21, 3.78, 37.56], [-4.26, 3.65, 34.57], [-2.1, 3.55, 31.59], [-5.19, 1.93, 43.22], [-7.27, 1.93, 40.45], [-5.2, 1.94, 37.56], [-7.23, 1.95, 35.04], [-5.23, 1.88, 31.76], [-8.18, 3.77, 43.22], [-10.26, 3.77, 40.45], [-8.18, 3.78, 37.56], [-10.23, 3.81, 34.79], [-8.02, 3.59, 32.41], [-11.16, 1.93, 43.22], [-1.3, 1.93, 40.45], [-11.17, 1.94, 37.56], [-1.23, 2.11, 34.84], [-10.86, 1.91, 31.82], [-2.21, 0.09, 43.22], [-4.29, 0.1, 40.45], [-2.21, 0.1, 37.56], [-4.42, 0.06, 34.69], [-2.08, 0.28, 32.45], [-8.18, 0.09, 43.22], [-10.26, 0.1, 40.45], [-8.18, 0.1, 37.56], [-10.35, 0.15, 34.76], [-7.99, 10.93, 32.61]], "largest_force_eV_per_A": 0.038}, "notes_on_the_results": {"warnings": ["The Fermi level has reached r²SCAN's own conduction band, whose carriers hold it back, so the barriers are less sure. The edges are read just behind the relaxed atoms.", "The joined cell has rearranged, moving an atom of Te in HfGeTe₄ by 2.4 Å, and another search could end elsewhere.", "The crystals have begun to react or mix, and the values include that. These atoms have lost at least half of their shortest bonds to their own crystal, and are bonded to the other: 1 Te of HfGeTe₄ (from Ge to Tm) and 1 Te of HfGeTe₄ (from Hf to Tm)."]}, "run_times": ["structure search with the learned potential PET-MAD and D3 (168 atoms): 347 s on 16 vCPUs (AMD EPYC).", "r²SCAN+rVV10 potentials and edges of a bulk crystal in our DFT code (12 atoms): 13 s on 16 vCPUs (Intel Xeon).", "HSE06 band edges of a bulk crystal in our DFT code (12 atoms): 47 s on 16 vCPUs (Intel Xeon).", "r²SCAN+rVV10 relaxation of a slab in our DFT code, 3 runs (60 to 168 atoms): 86 to 3,859 s each on 16 vCPUs (AMD EPYC, Intel Xeon).", "r²SCAN+rVV10 single point of a slab in our DFT code (168 atoms): 463 s on 60 vCPUs (AMD EPYC).", "r²SCAN+rVV10 single point of a slab in our DFT code, 2 runs (60 to 108 atoms): 143 to 603 s each on 16 vCPUs (Intel Xeon)."]}